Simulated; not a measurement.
{"title": "Diffusion of F through Al₃Sc, as an interstitial", "series": ["F in intermetallic compounds, between the sites", "Light impurities in Al₃Sc, between the sites"], "method": "Plane-wave PAW DFT in VASP 6.6.1, in a neutral periodic cell of the ideal crystal, of fixed size, with no spin–orbit coupling. The supercells have no spin, though PBEsol tested the guest's main structures for a moment. The learned potentials PET-OMat-S 1.0 and PET-MAD-S 1.6 proposed structures and shaped the optimiser's steps, and give none of the values. r²SCAN relaxed them with quicker settings: a coarse 2×2×2 k-mesh, a smearing of 0.2 eV, a cutoff of 400 eV, and softer PAW datasets, some with fewer semicore shells. Those also gave the guest's force constants, by central differences with the host held still. Its final energies are single points at 500 eV, with the recommended or harder datasets, on a 5×5×5 mesh in the coarse mesh's density (Harris's energy), extrapolated from a smearing of 0.1 eV to none. For those each structure was given any symmetry that it had within 0.1 Å, and stretched to those datasets' lattice, which was relaxed at 800 eV. r²SCAN+rVV10, PBEsol and RPBE gave single points at those structures on the coarse mesh, stretched to each one's own lattice (for r²SCAN+rVV10 only to first order, by the pressure), and take r²SCAN's correction for the mesh and its force constants. Each relaxed its own gases and elements.", "search": "Between them the potentials found 8 forms and tried 73 paths. r²SCAN's runs on those that could matter numbered 4 for single points, 2 for relaxations and 1 for searches for saddles. Each new saddle that converged was followed down to its ends. Twenty random cases were searched again, harder and from another seed but with the same potentials. They gave no path that was over 0.02 eV (1%) lower. The guest may push out a host atom that stays near, but the crystal has no other defect. In a real film, grain boundaries are often much faster than the lattice.", "definitions": "A migration barrier is the highest saddle of the lowest path found on which the guest can travel without end in those directions, over its lowest form. Directions are on the conventional cell's three axes. The diffusivity is a lone interstitial's, from harmonic transition-state theory for each hop found, summed over the crystal's network of them. It counts only the guest's own vibrations, and leaves out the host's, tunnelling, recrossing, expansion, melting and changes of phase. The theory fails where a barrier is under a few kT, and an error of 0.1 eV is 0.75 decades at 400 °C. The activation energy and D₀ are those of the tangent to ln D against 1/kT. The permeability is the interstitials' steady flux times a film's thickness, with 1 bar of each named gas on one side and no guest on the other. It assumes a dilute solution, surfaces in equilibrium with the gases, and that no compound of the guest forms, so under a reactive gas it's only a coefficient, to be scaled down to the guest's real activity. A relaxation volume is the defect's swelling of the crystal at a fixed shape: the rise in the cell's pressure times its volume, over the bulk modulus for an even scaling of the perfect crystal. A free crystal's can differ much where the crystal is anisotropic or its atoms shift under pressure, and a small one even in sign. The strain energy is roughly what the even swelling would release, and hasn't been taken off.", "known_errors": "We found no sound measurement for this sort of guest and host, so these values are unchecked. In tests, a still finer mesh moved barriers by up to 0.04 eV (3%) in eight cases, harder datasets at 600 eV by up to 0.01 eV (1%) in six, and a self-consistent density by as much in five. The fine mesh's own correction can be 0.2 eV (about 10%), so the path that the coarse one chose may not be quite the lowest. The cell's size wasn't tested. Relaxation volumes come from the coarse mesh, and were up to 12% off for five interstitials, and probably about 20% for copper's vacancy, though one doubtful test gave 50%. A hop that seemed to lie well under the highest had only one single point, which can miss its top.", "host": {"name": "Al₃Sc", "structure": "Cu₃Au type", "space_group": "Pm-3m (221)", "r²SCAN lattice constants, Å": [4.087, 4.087, 4.087], "r²SCAN bulk modulus, under a uniform stretch with no relaxation, GPa": 92, "supercell": "108 sites, about 12 Å or more from their images", "formation energy, eV per atom": {"r²SCAN": -0.49, "r²SCAN+rVV10": -0.49, "PBEsol": -0.47, "RPBE": -0.44}, "r²SCAN mean Bader charges, e": {"Al": -0.42, "Sc": 1.25}}, "traps": "In r²SCAN, the Al vacancy binds this guest by 1.21 eV. In r²SCAN, the Sc vacancy binds this guest by 0.93 eV. Such traps lower the effective diffusivity, but not the steady permeation by interstitials.", "values": {"migration barrier in all three dimensions, eV": {"static": {"r²SCAN": 0.6, "r²SCAN+rVV10": 0.6, "PBEsol": 0.5, "RPBE": 0.51}, "with zero-point energies": {"r²SCAN": 0.6, "r²SCAN+rVV10": 0.59, "PBEsol": 0.5, "RPBE": 0.5}}, "agreement": "r²SCAN, r²SCAN+rVV10, PBEsol and RPBE put the lowest static barrier from 0.50 to 0.60 eV, a spread of 17% of r²SCAN's value.", "diffusivity": {"log₁₀ D, with D in m²/s": {"100 °C": {"r²SCAN": -14.5, "r²SCAN+rVV10": -14.5, "PBEsol": -13.2, "RPBE": -13.2}, "400 °C": {"r²SCAN": -11.0, "r²SCAN+rVV10": -11.0, "PBEsol": -10.2, "RPBE": -10.3}, "800 °C": {"r²SCAN": -9.4, "r²SCAN+rVV10": -9.4, "PBEsol": -8.9, "RPBE": -8.9}}, "activation energy at 400 °C, eV": {"r²SCAN": 0.58, "r²SCAN+rVV10": 0.58, "PBEsol": 0.48, "RPBE": 0.48}, "log₁₀ D₀ at 400 °C, with D₀ in m²/s": {"r²SCAN": -6.7, "r²SCAN+rVV10": -6.7, "PBEsol": -6.6, "RPBE": -6.6}}, "log₁₀ of the permeability, in atoms m⁻¹ s⁻¹": {"under F₂": {"100 °C": {"r²SCAN": 38.5, "r²SCAN+rVV10": 39.4, "PBEsol": 37.1, "RPBE": 33.2}, "400 °C": {"r²SCAN": 29.7, "r²SCAN+rVV10": 30.2, "PBEsol": 28.9, "RPBE": 26.7}, "800 °C": {"r²SCAN": 25.6, "r²SCAN+rVV10": 25.9, "PBEsol": 25.1, "RPBE": 23.8}}, "under HF and H₂": {"100 °C": {"r²SCAN": 1.1, "r²SCAN+rVV10": 2.0, "PBEsol": 0.0, "RPBE": -2.5}, "400 °C": {"r²SCAN": 8.8, "r²SCAN+rVV10": 9.3, "PBEsol": 8.2, "RPBE": 6.8}, "800 °C": {"r²SCAN": 12.4, "r²SCAN+rVV10": 12.7, "PBEsol": 12.0, "RPBE": 11.1}}}}, "the lowest form, in r²SCAN": {"form": "The guest lies 1.69 Å from the nearest site, which is one of Al.", "guest's nearest atoms' distances, Å": {"Al": [1.94, 1.94, 1.94], "Sc": [2.21]}, "guest's Bader charge, e": -1.1, "guest's Bader volume, Å³": 10.4, "quanta of the guest's vibrations, meV": [33, 33, 37], "relaxation volume, Å³": 12.5, "strain energy of the fixed cell, eV": 0.02, "atoms around the guest (x y z from it, Å)": "Al 0.94 -1.41 -0.94; Al -1.41 0.94 -0.94; Al 0.94 0.94 1.41; Sc -1.28 -1.28 1.28; Al 0.83 0.83 -2.91; Al 2.91 0.83 -0.83; Al 0.83 2.91 -0.83; Sc -1.21 -1.21 -2.96; Sc 2.96 -1.21 1.21; Sc -1.21 2.96 1.21"}, "the highest saddle for travel in all three dimensions, in r²SCAN": {"on a hop in which": "the guest moves 1.62 Å", "form": "The guest lies 1.42 Å from the nearest site, which is one of Al.", "guest's nearest atoms' distances, Å": {"Al": [1.79, 2.31, 2.31], "Sc": [2.24, 2.24]}, "guest's Bader charge, e": -1.08, "guest's Bader volume, Å³": 10.4, "quanta of the guest's vibrations across the path, meV": [37, 50], "relaxation volume, Å³": 13.6, "strain energy of the fixed cell, eV": 0.03, "atoms around the guest (x y z from it, Å)": "Al 1.79 0.00 0.00; Sc -0.64 -2.15 0.00; Sc -0.64 2.15 0.00; Al -0.75 0.00 -2.18; Al -0.75 0.00 2.18; Al -2.77 0.00 0.00; Al 1.44 -2.06 -2.05; Al 1.44 2.06 -2.05; Al 1.44 -2.06 2.05; Al 1.44 2.06 2.05"}, "path": {"about": "These hops can be repeated without end, with any steps between forms that differ by under 0.35 Å, which are taken to have no barrier and aren't listed. Energies here are r²SCAN's with the quicker settings, which can be 0.1 eV or more off, over form A, which is the lowest. A form with no energy wasn't fully relaxed in DFT, and its shape may be a learned potential's.", "forms": {"A": {"energy, eV": 0.0, "form": "The guest lies 1.69 Å from the nearest site, which is one of Al.", "guest's nearest atoms' distances, Å": {"Al": [1.94, 1.94, 1.94], "Sc": [2.21]}}, "B": {"energy, eV": 0.12, "form": "The guest lies 1.48 Å from the nearest site, which is one of Al.", "guest's nearest atoms' distances, Å": {"Al": [1.82, 1.82]}}}, "hops": [{"from": "A", "to": "B", "top, eV": null, "note": "No saddle was shown to join these forms. The path is a learned potential's or a straight one, which DFT checked only by single points."}, {"from": "B", "to": "B", "in which": "the guest moves 1.62 Å", "top, eV": 0.6}, {"from": "B", "to": "A", "top, eV": null, "note": "No saddle was shown to join these forms. The path is a learned potential's or a straight one, which DFT checked only by single points."}]}, "run_times": ["a perfect crystal, relaxed in r²SCAN in VASP, 4 runs (1 to 4 atoms): 45 to 265 s each on 32 vCPUs (AMD EPYC).", "a perfect crystal, relaxed in PBEsol in VASP, 3 runs (1 to 4 atoms): 27 to 106 s each on 32 vCPUs (AMD EPYC).", "a perfect crystal, relaxed in RPBE in VASP, 3 runs (1 to 4 atoms): 27 to 97 s each on 32 vCPUs (AMD EPYC).", "a perfect crystal, relaxed in r²SCAN+rVV10 in VASP, 3 runs (1 to 4 atoms): 52 to 306 s each on 32 vCPUs (AMD EPYC).", "a reference gas, relaxed in r²SCAN in VASP, with its vibrations, 3 runs (2 atoms): 197 to 355 s each on 16 vCPUs (AMD EPYC, Intel Xeon).", "a reference gas, relaxed in PBEsol in VASP, with its vibrations, 3 runs (2 atoms): 142 to 195 s each on 16 vCPUs (AMD EPYC, Intel Xeon).", "a reference gas, relaxed in RPBE in VASP, with its vibrations, 3 runs (2 atoms): 90 to 153 s each on 16 vCPUs (AMD EPYC).", "a reference gas, relaxed in r²SCAN+rVV10 in VASP, with its vibrations, 3 runs (2 atoms): 550 to 829 s each on 16 vCPUs (AMD EPYC).", "single points in r²SCAN and r²SCAN+rVV10 in VASP, with Bader charges by critic2, and r²SCAN's levels on the fine mesh, 4 runs (108 to 109 atoms): 1,642 to 5,232 s each on 32 vCPUs (AMD EPYC, Intel Xeon).", "a PBEsol single point in VASP, on the coarse mesh, 4 runs (108 to 109 atoms): 322 to 470 s each on 16 vCPUs (AMD EPYC).", "a RPBE single point in VASP, on the coarse mesh, 4 runs (108 to 109 atoms): 428 to 576 s each on 16 vCPUs (AMD EPYC).", "a search for forms and paths with the learned potential PET-OMat-S 1.0, which only proposes structures (109 atoms): 553 s on 8 vCPUs (AMD EPYC).", "a search for forms and paths with the learned potential PET-MAD-S 1.6, which only proposes structures (109 atoms): 1,233 s on 8 vCPUs (AMD EPYC).", "the choice of the next runs, with any further paths from the learned potential PET-OMat-S 1.0, 3 runs: 2 to 3 s each on 4 vCPUs (AMD EPYC).", "a r²SCAN single point in VASP, to screen a proposed structure, 4 runs (109 atoms): 461 to 1,427 s each on 16 vCPUs (AMD EPYC).", "a r²SCAN relaxation in VASP, with the guest's force constants, 2 runs (109 atoms): 1,605 to 2,158 s each on 32 vCPUs (AMD EPYC).", "a r²SCAN search for a saddle in VASP, with the guest's force constants and a descent to its ends (109 atoms): 2,231 s on 32 vCPUs (AMD EPYC).", "PBEsol single points in VASP, with and without spin, 2 runs (109 atoms): 901 to 1,010 s each on 16 vCPUs (AMD EPYC)."]}